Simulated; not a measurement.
{"formula": "Fr3Pt2O4", "space_group": "Cmcm", "property": "band gap", "method": {"name": "HSE06, without phonons or spin–orbit coupling", "program": "dft", "known_error": "We have no test on such magnets, and in our tests on 44 magnetic insulators of 3d metals HSE06 missed the measured gap by 0.7 eV on average."}, "notes": ["Whether the gap is direct is judged in the zone of the magnetic cell, which is twice as large as the crystal's primitive cell and folds its bands.", "HSE06 with spin–orbit coupling isn't set up here for magnets.", "Spin–orbit coupling, which is left out, may change this gap.", "The remaining notes are on the crystal's structure and ground state.", "Nearly all the compounds of Fr from which the hull is built are copies of like elements' compounds, so a missing competing phase is likelier than usual.", "The ground state's band edges weren't searched for again with spin–orbit coupling, so its gap with that may be too wide. The ground state's two gaps alone don't show whether spin–orbit coupling has inverted the bands.", "r²SCAN can choose the wrong magnetic order, or give one to a crystal that really has none."], "caution": "Some of these results are doubtful; see the notes after them.", "structure": {"cell": {"a": 6.53, "b": 10.669, "c": 11.993}, "sites": [["Fr", "4c", 0, 0.2904, 0.25], ["Fr", "8f", 0, 0.346, 0.5775], ["Pt", "4a", 0, 0, 0], ["Pt", "4c", 0, 0.9392, 0.25], ["O", "16h", 0.1925, 0.0622, 0.618]], "relaxed_in": "r²SCAN", "starting_structure": "a guess, made by putting other elements into another crystal's structure, with its cell estimated from like compounds, by learned potentials and a fit to DFT's volumes"}, "values": {"band_gap_eV": 1.03, "gap_type": "indirect, but nearly direct", "least_direct_gap_eV": 1.05, "band_gap_with_spin_orbit_eV": null, "sizes_of_the_largest_moments_within_atomic_spheres_μB": {"Pt": 0.29, "O": 0.18}}, "ground_state": {"method": "r²SCAN", "program": "dft", "energy_above_hull_meV_per_atom": 0, "band_gap_eV": 0.24, "band_gap_with_spin_orbit_eV": 0.21, "magnetic_order": "antiferromagnetic"}, "notes_on_the_results": {"notes": ["HSE06 can hold up moments and open a false gap in a compound of a 4d or 5d metal that is really a metal, as many ruthenates and molybdates are.", "The remaining notes are on the crystal's structure and ground state.", "In its magnetic order, a distortion strains the crystal by up to 0.3% and shifts atoms by up to 0.03 Å, which is averaged out in the structure that is given."]}, "run_times": {"this_property": ["HSE06 single point with band energies, 3 runs (36 atoms, 4 k-points, spin-polarised): from 85 s (bands at 3 k-points) to 3.9 min (bands at 8 k-points) on 32 vCPUs (Intel Xeon), summing to 8.2 min."]}}